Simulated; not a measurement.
{"series": "Adsorption of the compounds SiX4 on fluorinated α-Al₂O₃(0001), with 15.3 bridging F per nm²", "what_changes": "the ligands", "about": "These values are gathered from the members' own records, and the series may have further members that aren't given here. A pair of members is compared in the methods that have both. The methods disagree on it if two put it in opposite orders, each by more than any stated margin, and it's otherwise too close to tell if one is within that margin. Signs are counted likewise. A percentage is null where the mean size is within the margin. Agreement between methods doesn't show that they're right.", "quantities": [{"quantity": "adsorption energy, in eV", "methods_and_checks": ["Plane-wave PAW DFT, with one adsorbate in a periodic slab's cell. A learned potential proposed the poses, r²SCAN+rVV10 relaxed the best, and the other functionals took its lowest structure, which they relaxed again on metals and left as it was elsewhere, so another form may be lower in them. Each value is for the lowest structure found in which the adsorbate stays whole, counted from the clean slab and the free adsorbate, and is negative for binding. A member that reacted in every start, or in effect in its lowest structure, is missing. Reactions weren't searched for and no barrier was calculated, so a member with no remark on a lower product may be only metastable too. Members can also differ in their cell, as each one's coverage shows, and unlike surfaces in their slab's thickness and in how fully they're ended."], "members": [{"member": "SiH4", "note": "0.7 per nm²; no bond to the surface; its class is unchecked against measurements", "r²SCAN+rVV10": -0.16, "rev-vdW-DF2": -0.16, "RPBE-D3": -0.19, "HSE06-D3": -0.23, "ωB97M-V": -0.18}, {"member": "SiF4", "note": "0.7 per nm²; no bond to the surface; its class is unchecked against measurements", "r²SCAN+rVV10": -0.26, "rev-vdW-DF2": -0.18, "RPBE-D3": -0.21, "HSE06-D3": -0.26, "ωB97M-V": -0.24}, {"member": "SiCl4", "note": "0.7 per nm²; no bond to the surface; its class is unchecked against measurements", "r²SCAN+rVV10": -0.33, "rev-vdW-DF2": -0.28, "RPBE-D3": -0.34, "HSE06-D3": -0.45, "ωB97M-V": -0.36}, {"member": "SiBr4", "note": "0.7 per nm²; no bond to the surface; its class is unchecked against measurements", "r²SCAN+rVV10": -0.37, "rev-vdW-DF2": -0.32, "RPBE-D3": -0.4, "HSE06-D3": -0.56, "ωB97M-V": -0.41}, {"member": "SiI4", "note": "0.7 per nm²; no bond to the surface; its class is unchecked against measurements", "r²SCAN+rVV10": -0.43, "rev-vdW-DF2": -0.38, "RPBE-D3": -0.48, "HSE06-D3": -0.72, "ωB97M-V": -0.49}, {"member": "SiMe4", "note": "0.7 per nm²; no bond to the surface; its class is unchecked against measurements", "r²SCAN+rVV10": -0.28, "rev-vdW-DF2": -0.25, "RPBE-D3": -0.33, "HSE06-D3": -0.39, "ωB97M-V": -0.31}, {"member": "Si(OEt)4", "note": "0.7 per nm²; no bond to the surface; its class is unchecked against measurements", "r²SCAN+rVV10": -0.69, "rev-vdW-DF2": -0.58, "RPBE-D3": -0.67, "HSE06-D3": -0.8, "ωB97M-V": -0.74}], "agreement": {"margin": 0.05, "all methods": {"on_each_member's_sign": {"agree": 7, "disagree": 0}, "on_each_pair's_order": {"agree": 17, "disagree": 0, "too_close_to_tell": 4}}, "rev-vdW-DF2 against r²SCAN+rVV10": {"on_each_member's_sign": {"agree": 7, "disagree": 0}, "on_each_pair's_order": {"agree": 17, "disagree": 0, "too_close_to_tell": 4}, "mean_difference": 0.0529, "mean_absolute_difference_as_percent_of_the_mean_size": 14.7, "mean_absolute_difference_in_changes_between_members_as_percent_of_their_mean_size": 21.3}, "RPBE-D3 against r²SCAN+rVV10": {"on_each_member's_sign": {"agree": 7, "disagree": 0}, "on_each_pair's_order": {"agree": 17, "disagree": 0, "too_close_to_tell": 4}, "mean_difference": -0.0143, "mean_absolute_difference_as_percent_of_the_mean_size": 9.5, "mean_absolute_difference_in_changes_between_members_as_percent_of_their_mean_size": 22.8}, "HSE06-D3 against r²SCAN+rVV10": {"on_each_member's_sign": {"agree": 7, "disagree": 0}, "on_each_pair's_order": {"agree": 17, "disagree": 0, "too_close_to_tell": 4}, "mean_difference": -0.127, "mean_absolute_difference_as_percent_of_the_mean_size": 35.3, "mean_absolute_difference_in_changes_between_members_as_percent_of_their_mean_size": 55.4}, "ωB97M-V against r²SCAN+rVV10": {"on_each_member's_sign": {"agree": 7, "disagree": 0}, "on_each_pair's_order": {"agree": 18, "disagree": 0, "too_close_to_tell": 3}, "mean_difference": -0.03, "mean_absolute_difference_as_percent_of_the_mean_size": 9.9, "mean_absolute_difference_in_changes_between_members_as_percent_of_their_mean_size": 15.3}}}]}